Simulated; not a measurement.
{"series": "Adsorption of N2 on hydroxylated (0001) faces of semiconductors", "what_changes": "the compound", "about": "These values are gathered from the members' own records, and the series may have further members that aren't given here. A pair of members is compared in the methods that have both. The methods disagree on it if two put it in opposite orders, each by more than any stated margin, and it's otherwise too close to tell if one is within that margin. Signs are counted likewise. A percentage is null where the mean size is within the margin. Agreement between methods doesn't show that they're right.", "quantities": [{"quantity": "adsorption energy, in eV", "methods_and_checks": ["Plane-wave PAW DFT, with one adsorbate in a periodic slab's cell. A learned potential proposed the poses, r²SCAN+rVV10 relaxed the best, and the other functionals took its lowest structure, which they relaxed again on metals and left as it was elsewhere, so another form may be lower in them. Each value is for the lowest structure found in which the adsorbate stays whole, counted from the clean slab and the free adsorbate, and is negative for binding. A member that reacted in every start, or in effect in its lowest structure, is missing. Reactions weren't searched for and no barrier was calculated, so a member with no remark on a lower product may be only metastable too. Members can also differ in their cell, as each one's coverage shows, and unlike surfaces in their slab's thickness and in how fully they're ended."], "members": [{"member": "4H-SiC(0001), with one OH on each top Si atom", "note": "1.0 per nm²; no bond to the surface; its class is unchecked against measurements", "r²SCAN+rVV10": -0.11, "rev-vdW-DF2": -0.09, "RPBE-D3": -0.11, "HSE06-D3": -0.11, "ωB97M-V": -0.11}, {"member": "GaN(0001), with OH on three in four of the top Ga atoms and H₂O on the rest", "note": "1.0 per nm²; hydrogen-bonded; counted from a metastable form of the clean slab; its class is unchecked against measurements", "r²SCAN+rVV10": -0.13, "rev-vdW-DF2": -0.11, "RPBE-D3": -0.12, "HSE06-D3": -0.13, "ωB97M-V": -0.12}, {"member": "hydroxylated wurtzite ZnO(0001), with 5.6 bridging OH per nm²", "note": "0.9 per nm²; no bond to the surface; its class is unchecked against measurements", "r²SCAN+rVV10": -0.18, "rev-vdW-DF2": -0.11, "RPBE-D3": -0.17, "HSE06-D3": -0.16, "ωB97M-V": -0.17}], "agreement": {"margin": 0.05, "all methods": {"on_each_member's_sign": {"agree": 3, "disagree": 0}, "on_each_pair's_order": {"agree": 0, "disagree": 0, "too_close_to_tell": 3}}, "rev-vdW-DF2 against r²SCAN+rVV10": {"on_each_member's_sign": {"agree": 3, "disagree": 0}, "on_each_pair's_order": {"agree": 0, "disagree": 0, "too_close_to_tell": 3}, "mean_difference": 0.0367, "mean_absolute_difference_as_percent_of_the_mean_size": 26.2, "mean_absolute_difference_in_changes_between_members_as_percent_of_their_mean_size": null}, "RPBE-D3 against r²SCAN+rVV10": {"on_each_member's_sign": {"agree": 3, "disagree": 0}, "on_each_pair's_order": {"agree": 1, "disagree": 0, "too_close_to_tell": 2}, "mean_difference": 0.00667, "mean_absolute_difference_as_percent_of_the_mean_size": 4.8, "mean_absolute_difference_in_changes_between_members_as_percent_of_their_mean_size": null}, "HSE06-D3 against r²SCAN+rVV10": {"on_each_member's_sign": {"agree": 3, "disagree": 0}, "on_each_pair's_order": {"agree": 0, "disagree": 0, "too_close_to_tell": 3}, "mean_difference": 0.00667, "mean_absolute_difference_as_percent_of_the_mean_size": 4.8, "mean_absolute_difference_in_changes_between_members_as_percent_of_their_mean_size": null}, "ωB97M-V against r²SCAN+rVV10": {"on_each_member's_sign": {"agree": 3, "disagree": 0}, "on_each_pair's_order": {"agree": 1, "disagree": 0, "too_close_to_tell": 2}, "mean_difference": 0.00667, "mean_absolute_difference_as_percent_of_the_mean_size": 4.8, "mean_absolute_difference_in_changes_between_members_as_percent_of_their_mean_size": null}}}]}